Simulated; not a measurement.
{"material": "P6₃/mmc CaIn₂P₂(0001) on R3m InSe(0001)", "family": "junctions of semiconductors and insulators", "design": {"substrate": "InSe R3m", "film": "CaIn2P2", "fit": 1}, "method": "One abrupt interface between two stoichiometric slabs in vacuum, at 0 K, with the film strained to the substrate. Indices are on the axes of each space group's standard setting. Each crystal was relaxed beforehand in r²SCAN+rVV10 in VASP. The learned potential PET-MAD ranked its faces and endings, and with D3 chose the arrangement, and but for magnetic metals and some other magnets set the film's thinning and inner displacements and each slab's far face, which DFT holds as they are. r²SCAN+rVV10 in our DFT code (PAW, 480 eV, dipole correction) relaxed up to 6 Å on each side of the interface, and the same atoms of each slab alone, for up to three pairs of endings. The values are those of the pair with the highest work of separation less the cost of its two cuts, which is the potential's less what the bare slabs gain in DFT. Band edges are those of the unstrained bulk crystals in HSE06, plus any spin–orbit shift from r²SCAN in VASP, lined up by the atoms' potentials in each slab's middle, and followed to the interface along any field there.", "check_against_measurements": {"summary": "The valence offsets were compared with published measurements on 103 pairs, whatever face was measured, and the conduction offsets on 40, many of them derived from measured gaps. They were 0.91 and 0.93 eV off (root mean square). Half of the valence offsets were within 0.38 eV, but 19 missed by over 1 eV, and the worst by 3.9 eV. Sorted afterwards, those with a face that is said to be made neutral by a partly filled plane, or with a warning of a field, did no better than predicting no change, and those with a gap of over 6 eV were about 1.2 eV off. The work and the dipole are unchecked. About a fifth of the library was added after this comparison: most of its magnets, ordered alloys and semimetals, every crystal of over 24 atoms, and those with Pr, Nd or a noble gas.", "properties": {"valence offset": {"bar": "missed, with a mean error in a change of 0.92 eV, against a bar of 0.35 and 1.76 for predicting no change", "least_change_taken_as_resolved": "0.95 eV"}, "conduction offset": {"bar": "missed, with a mean error in a change of 0.70 eV, against a bar of 0.35 and 1.42 for predicting no change", "least_change_taken_as_resolved": "0.95 eV"}}}, "known_limit": "Our DFT code often warns that a k-mesh, which is shifted off Γ, lacks the crystal's symmetry. For 107 bulk crystals with that warning, the HSE06 gaps were within 0.1 eV of VASP's. Its effect on the slabs is untested.", "warnings": ["Nothing tests how far the two crystals would react in time, or whether this interface could be grown. Other faces, endings or oxygen contents can give very different values."], "caution": "Some of these results are doubtful; see the notes after them.", "substrate": {"formula": "InSe", "space_group": "R3m", "lattice_lengths_A": [4.022, 4.022, 25.297], "face": "(0001)", "cells_in_the_ending": 1, "outer_planes_before_relaxing": "Se, In at 1.3 Å", "on_the_relaxed_bare_face": "each element's outermost atom lies at a depth of 0.0 Å for Se and 1.3 Å for In", "hse06_gap_eV": 1.12, "r2scan_rvv10_gap_without_spin_orbit_coupling_eV": 0.8, "spin_orbit_coupling_included": true, "bare_ionisation_energy_eV": 5.68, "bare_electron_affinity_eV": 4.55}, "film": {"formula": "CaIn2P2", "space_group": "P6_3/mmc", "lattice_lengths_A": [4.036, 4.036, 17.422], "face": "(0001)", "cells_in_the_ending": 1, "outer_planes_before_relaxing": "In, P at 1.2 Å, Ca at 3.0 Å", "on_the_relaxed_bare_face": "each element's outermost atom lies at a depth of 0.0 Å for In, 1.2 Å for P and 3.0 Å for Ca", "note": "The lattice lengths are the unstrained crystal's, and the bare levels the strained film's.", "hse06_gap_eV": 1.14, "r2scan_rvv10_gap_without_spin_orbit_coupling_eV": 0.86, "spin_orbit_coupling_included": true, "bare_ionisation_energy_eV": 4.4, "bare_electron_affinity_eV": 3.26}, "fit": "1 cell of CaIn₂P₂(0001) on 1 of InSe(0001), with [1-210] along [1-210], in 14.0 Å² and 27 atoms; the film is strained by −0.3% and −0.3% in the plane and +0.3% along its normal", "values": {"valence_offset_eV": 1.07, "conduction_offset_eV": 1.09, "work_of_separation_J_per_m2": 0.8, "shortest_distance_across_A": 3.23, "interface_dipole_eV": -0.21, "alignment": "staggered (type II), with the lower conduction edge in InSe and the higher valence edge in CaIn₂P₂"}, "standard_errors": {"valence_offset_eV": 0.2, "conduction_offset_eV": 0.2, "interface_dipole_eV": 0.2}, "definitions": {"valence_offset_eV": "The film's valence edge less the substrate's.", "conduction_offset_eV": "The film's conduction edge less the substrate's.", "work_of_separation_J_per_m2": "The energy to part the interface into two relaxed slabs, with the film still strained.", "shortest_distance_across_A": "The shortest distance between an atom of the substrate and one of the film.", "interface_dipole_eV": "How far joining raises the film's levels against the substrate's, from where a common vacuum level puts them.", "standard_errors": "Rough allowances for tied endings, a field in a slab, charge in r²SCAN's bands or a semimetal's gap on the k-mesh. They aren't statistical, and leave out the method's own error."}, "search": ["the learned potential PET-MAD, with D3's dispersion, relaxed 32 placings, and has a work of separation of 0.69 J/m² for this one", "InSe ends, before relaxing and in one cell of its face, in Se, In at 1.3 Å", "CaIn₂P₂ ends, before relaxing and in one cell of its face, in In, P at 1.2 Å, Ca at 3.0 Å"], "other_endings": [], "bonding": "shortest distance across 3.23 Å (In–Se, the film's atom first); contacts within 1.17 times their covalent radii and 0.7 Å of both atoms' shortest: none", "structure": {"cell_A": [[4.022, 0.0, 0.0], [-2.011, 3.483, 0.0], [0.0, 0.0, 61.44]], "symbols": "Se In In Se Se In In Se Se In In Se In P Ca P In In P Ca P In In P Ca P In", "substrate_atoms": 12, "positions_from_the_learned_potential_A": [[0.0, 0.01, 6.69], [0.0, 2.33, 7.96], [-0.0, 2.32, 10.76], [4.02, 0.0, 12.03], [-0.0, 2.32, 15.13], [2.01, 1.16, 16.4], [2.01, 1.16, 19.19], [0.0, 2.32, 20.46], [2.01, 1.16, 23.56], [4.02, 0.0, 24.82], [-1.97, 3.46, 27.64], [2.05, 1.14, 29.01], [-1.98, 3.45, 54.75], [0.03, 2.29, 53.49], [2.04, 1.13, 51.76], [-1.98, 3.45, 49.94], [0.03, 2.29, 48.75], [0.03, 2.29, 45.97], [-1.98, 3.45, 44.79], [2.04, 1.13, 43.0], [0.03, 2.29, 41.2], [-1.98, 3.45, 40.02], [-1.98, 3.45, 37.24], [0.03, 2.29, 36.06], [2.04, 1.13, 34.28], [-1.99, 3.45, 32.46], [0.03, 2.29, 31.26]], "relaxed_positions_A": [[0.0, 0.01, 6.69], [0.0, 2.33, 7.96], [0.0, 2.32, 10.76], [4.02, 0.0, 12.03], [0.0, 2.32, 15.13], [2.01, 1.16, 16.4], [2.01, 1.16, 19.19], [0.0, 2.32, 20.46], [2.01, 1.16, 23.56], [4.02, 0.0, 24.83], [-1.95, 3.45, 27.64], [2.08, 1.12, 29.0], [-2.0, 3.46, 54.76], [0.01, 2.3, 53.5], [2.02, 1.14, 51.77], [-2.0, 3.46, 49.94], [0.01, 2.3, 48.76], [0.01, 2.3, 45.98], [-2.0, 3.46, 44.8], [2.02, 1.14, 43.0], [0.01, 2.3, 41.21], [-2.0, 3.46, 40.03], [-2.0, 3.46, 37.25], [0.01, 2.3, 36.06], [2.02, 1.14, 34.27], [-2.01, 3.47, 32.47], [0.01, 2.3, 31.28]], "largest_force_eV_per_A": 0.02}, "notes_on_the_results": {"warnings": ["The slab of CaIn₂P₂ carries a field, by which its levels are put 0.15 eV lower at the interface than in its middle. The values are less sure for that.", "Alone, the slab of CaIn₂P₂ has states deep in its gap, as a face that isn't fully reconstructed does. Its bare levels, the dipole and the work may therefore be far from a real surface's, and so may the line-up where the crystals hardly bond.", "In r²SCAN's narrower gaps the two crystals' bands overlap, so charge that passes between them may make the offsets too small."]}, "run_times": ["structure search with the learned potential PET-MAD and D3 (27 atoms): 81 s on 16 vCPUs (AMD EPYC).", "r²SCAN+rVV10 potentials and edges of a bulk crystal in our DFT code, 2 runs (4 to 10 atoms): 8 to 14 s each on 16 vCPUs (Intel Xeon).", "HSE06 band edges of a bulk crystal in our DFT code, 2 runs (4 to 10 atoms): 13 s each on 16 vCPUs (AMD EPYC, Intel Xeon).", "r²SCAN+rVV10 relaxation of a slab in our DFT code, 3 runs (12 to 27 atoms): 33 to 108 s each on 16 vCPUs (Intel Xeon).", "r²SCAN+rVV10 single point of a slab in our DFT code, 3 runs (12 to 27 atoms): 14 to 49 s each on 16 vCPUs (Intel Xeon)."]}